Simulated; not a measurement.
{"formula": "Ca3La4O9", "space_group": "R3", "property": "elastic stiffness", "method": {"name": "r²SCAN, from the stresses under small strains with the atoms relaxed, at 0 K", "program": "dft", "known_error": "In our tests of r²SCAN on semiconductors and insulators without moments, the bulk modulus was typically 6% from the measured one (167 crystals), and the shear modulus 4%, mostly too high (57)."}, "notes": ["The remaining notes are on the crystal's structure and ground state.", "The gap in r²SCAN is typically 20 to 30% too narrow, by our tests."], "caution": "Some of these results are doubtful; see the notes after them.", "values": {"bulk_modulus_GPa": null, "shear_modulus_GPa": null, "young_modulus_GPa": null, "poisson_ratio": null, "elastically_stable": null, "elastic_constants_GPa": null, "density_g_per_cm3": 4.88}, "structure": {"cell": {"a": 6.029, "c": 26.612}, "sites": [["Ca", "3a", 0, 0, 0], ["Ca", "3a", 0, 0, 0.1808], ["Ca", "3a", 0, 0, 0.5635], ["La", "3a", 0, 0, 0.3064], ["La", "3a", 0, 0, 0.4365], ["La", "3a", 0, 0, 0.7376], ["La", "3a", 0, 0, 0.8722], ["O", "9b", 0.0229, 0.6668, 0.036], ["O", "9b", 0.0269, 0.3381, 0.9225], ["O", "9b", 0.0233, 0.6948, 0.4857]], "relaxed_in": "r²SCAN", "starting_structure": "a guess, made by putting other elements into a known structure and scaling its cell"}, "ground_state": {"method": "r²SCAN", "program": "dft", "energy_above_hull_meV_per_atom": 186, "magnetic_order": "none"}, "notes_on_the_results": {"notes": ["A strain of about 1% moves atoms by up to 0.50 Å, and that cell ends about 6 meV per atom below the relaxed crystal. So the crystal is unstable, or only a small barrier keeps it from a lower structure, and there are no reliable elastic constants. Atoms of the site O2, counting that element's sites in the structure's order, move furthest, one of them roughly along [02−1], under the strain ε₁ = +0.2%, ε₂ = +0.8%, ε₆ = −0.9% (x along a and y in the plane of a and b).", "A linear fit to the stresses all the same gives, in GPa, C₁₁ = 118, C₁₂ = 127, C₁₃ = 63.1, C₃₃ = 169, C₄₄ = 0.3, C₁₄ = 40.4, C₁₅ = 6.9 (atoms relaxed under strains of about 1%, x along a and y in the plane of a and b). By those the crystal would be mechanically unstable. These numbers may be far off, and don't count as results.", "That fit includes the lower structure's stress, so its numbers aren't this crystal's.", "The remaining notes are on the crystal's structure and ground state.", "The crystal's relaxation moved far from the starting structure."]}, "run_times": {"this_property": ["r²SCAN relaxation in a fixed cell for the elastic constants, 4 runs (16 atoms, 81 k-points, 8 steps): 47 to 54 s each on 16 vCPUs (AMD EPYC), summing to 3.3 min."]}}